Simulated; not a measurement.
{"formula": "Cs8At3Cl4", "space_group": "C2/m", "property": "magnetic ground state among collinear orders", "method": {"name": "r²SCAN+rVV10", "program": "dft", "known_error": "On metals with no moment on V to Ni or in an f shell in our tests, it told rightly whether a magnet has a net moment or is an antiferromagnet in 4 of 7, gave moments to 7 of 18 that have no magnetic order, and made weak magnets' moments several times too large."}, "notes": ["The values with spin–orbit coupling rest on a further run, with no atom moved and the spins started along c. All the others leave it out.", "The polarisation is averaged over about 0.1 eV.", "Nearly all the compounds of At from which the hull is built are copies of like elements' compounds, so a missing competing phase is likelier than usual.", "Spin–orbit coupling, left out unless a result names it, is strong in At. In our r²SCAN tests it raised four astatides' formation energies by 0.2 eV per At atom, lowered KAtF₄'s by as much, and narrowed the astatides' gaps by up to 0.9 eV."], "caution": "Some of these results are doubtful; see the notes after them.", "structure": {"cell": {"a": 14.865, "b": 14.805, "c": 10.459, "beta": 134.97}, "sites": [["Cs", "4g", 0, 0.2626, 0], ["Cs", "4h", 0, 0.2586, 0.5], ["Cs", "4i", 0.277, 0, 0.527], ["Cs", "4i", 0.267, 0, 0.0123], ["At", "2a", 0, 0, 0], ["At", "4f", 0.25, 0.25, 0.5], ["Cl", "2b", 0, 0.5, 0], ["Cl", "2d", 0, 0.5, 0.5], ["Cl", "4e", 0.25, 0.25, 0]], "relaxed_in": "r²SCAN+rVV10", "starting_structure": "a guess, made by putting other elements into another crystal's structure, with its cell estimated from like compounds, by learned potentials and a fit to DFT's volumes"}, "values": {"magnetic_order": "ferromagnetic", "kind_of_order_is_decided_in_this_method": false, "net_moment_μB_per_formula_unit": 0.99, "magnetisation_T": 0.014, "with_spin_orbit": {"net_spin_moment_μB_per_formula_unit": 0.93}, "without_it_on_the_same_k_points": {"net_spin_moment_μB_per_formula_unit": 0.94}, "list_of_orders": [{"order": "parallel spins", "energy_meV_per_magnetic_atom": 0}, {"order": "no moments", "energy_meV_per_magnetic_atom": 22}]}, "ground_state": {"method": "r²SCAN+rVV10", "program": "dft", "energy_above_hull_meV_per_atom": 98}, "notes_on_the_results": {"notes": ["By their coarse meshes of k-points, the list's energies can be several meV off.", "The magnetic order is undecided, since a rougher run with opposed spins, which are slight within the atomic spheres, ended near or below parallel spins and wasn't followed up. The values are for the lowest of the other states. The moment lies between the atoms. DFT often gives a metal weak moments that the real one lacks, so this one's may not be real.", "No state is clearly lower than this one, of those found from eight collinear starts. The list's distances and energies, per magnetic atom, are from rougher runs with fewer k-points, on the structure relaxed from parallel spins. With the two compared states relaxed and with the full k-points, the best other state lies 21 meV per magnetic atom higher. Most of the moment lies outside the spheres of the atoms that count as magnetic, so these energies aren't couplings between those atoms' spins. One rougher run, whose opposed spins are slight within the atomic spheres, ended 1.8 meV per magnetic atom below parallel spins, and isn't counted among the other states. So parallel spins may lead by less or not at all. The atoms that count as magnetic here are 3/4 of the Cs and 1/3 of the At.", "It isn't a half-metal: the majority spin has a gap of 0.89 eV, but the bands that touch have opposite spins.", "The ground state's bands, in r²SCAN+rVV10, touch or overlap only slightly, and that functional can close a real gap."]}}